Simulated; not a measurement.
{"formula": "SrRh2Ge", "space_group": "Cmcm", "property": "plasma frequency and Fermi velocity", "method": {"name": "r²SCAN", "program": "The DFT code and BoltzTraP2 26.3.1", "known_error": "In our tests on 28 metals, its plasma frequencies missed the measured ones by 13% in the median and were mostly too high, most of all in the magnets Fe and FeSn, at 1.7 and 2.6 times the measured."}, "notes": ["BoltzTraP2 interpolated the bands from 11264 irreducible k-points. The sums over the Fermi surface are at 300 K, without spin–orbit coupling. The plasma frequency is Drude's, unscreened. All electrons are taken to have one mean free path λ, which isn't calculated. Correlations that make electrons heavier are left out."], "values": {"plasma_frequency_eV": 1.7, "rms_fermi_velocity_1e5_m_per_s": 3.42, "resistivity_times_mean_free_path_1e-16_ohm_m2": 64.3, "lowest_plasma_frequency_eV": 1.4, "highest_plasma_frequency_eV": 1.85, "resistivity_times_mean_free_path_along_best_axis_1e-16_ohm_m2": 54.9, "resistivity_times_mean_free_path_along_worst_axis_1e-16_ohm_m2": 94.8}, "structure": {"cell": {"a": 4.348, "b": 17.339, "c": 4.204}, "sites": [["Sr", "4c", 0, 0.0966, 0.25], ["Rh", "4c", 0, 0.46, 0.25], ["Rh", "4c", 0, 0.751, 0.25], ["Ge", "4c", 0, 0.3212, 0.25]], "relaxed_in": "r²SCAN", "starting_structure": "a guess, made by putting other elements into another crystal's structure, and relaxing or resizing it with learned potentials"}, "ground_state": {"method": "r²SCAN", "program": "dft", "energy_above_hull_meV_per_atom": 0, "magnetic_order": "none"}, "notes_on_the_results": {"notes": ["The plasma frequency is 1.85 eV along c, 1.82 along b and 1.40 along a, with a root mean square of 1.70. On their own k-mesh, these sums have 0.19 states per eV and atom at the Fermi level.", "The resistivity times λ is 54.9 × 10⁻¹⁶ Ω m² along b, 55.9 along c and 94.8 along a, with a harmonic mean of 64.3."]}, "run_times": {"this_property": ["r²SCAN single point with band energies (8 atoms, 270 k-points, bands at 88 k-points): 21 s on 4 vCPUs (AMD EPYC).", "r²SCAN single point with band energies, 18 runs (8 atoms, 270 k-points): from 8 s (bands at 220 k-points) to 30 s (bands at 1,610 k-points) on 16 vCPUs (AMD EPYC), summing to 5.8 min.", "BoltzTraP2, band interpolation and Boltzmann transport, 4 runs (8 atoms, 5 bands): from 4 s (88 irreducible k-points) to 18 s (1,539 irreducible k-points) on 4 vCPUs (AMD EPYC), summing to 33 s.", "BoltzTraP2, band interpolation and Boltzmann transport, 2 runs (8 atoms, 5 bands): 56 s (4,232 irreducible k-points) and 7.8 min (11,264 irreducible k-points) on 32 vCPUs (Intel Xeon).", "Together these used 6.3 vCPU-hours."]}}